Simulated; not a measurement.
{"material": "R-3m KPrO₂(10-14) on P2/c Lu₂WO₆(001)", "family": "junctions of semiconductors and insulators", "design": {"substrate": "Lu2WO6", "film": "KPrO2", "fit": 1}, "method": "One abrupt interface between two stoichiometric slabs in vacuum, at 0 K, with the film strained to the substrate. Indices are on the axes of each space group's standard setting. Each crystal was relaxed beforehand in r²SCAN+rVV10 in VASP. The learned potential PET-MAD ranked its faces and endings, and with D3 chose the arrangement, and but for magnetic metals and some other magnets set the film's thinning and inner displacements and each slab's far face, which DFT holds as they are. r²SCAN+rVV10 in our DFT code (PAW, 480 eV, dipole correction) relaxed up to 6 Å on each side of the interface, and the same atoms of each slab alone, for up to three pairs of endings. The values are those of the pair with the highest work of separation less the cost of its two cuts, which is the potential's less what the bare slabs gain in DFT. Band edges are those of the unstrained bulk crystals in HSE06, plus any spin–orbit shift from r²SCAN in VASP, lined up by the atoms' potentials in each slab's middle, and followed to the interface along any field there.", "check_against_measurements": {"summary": "The valence offsets were compared with published measurements on 103 pairs, whatever face was measured, and the conduction offsets on 40, many of them derived from measured gaps. They were 0.91 and 0.93 eV off (root mean square). Half of the valence offsets were within 0.38 eV, but 19 missed by over 1 eV, and the worst by 3.9 eV. Sorted afterwards, those with a face that is said to be made neutral by a partly filled plane, or with a warning of a field, did no better than predicting no change, and those with a gap of over 6 eV were about 1.2 eV off. The work and the dipole are unchecked. About a fifth of the library was added after this comparison: most of its magnets, ordered alloys and semimetals, every crystal of over 24 atoms, and those with Pr, Nd or a noble gas.", "properties": {"valence offset": {"bar": "missed, with a mean error in a change of 0.92 eV, against a bar of 0.35 and 1.76 for predicting no change", "least_change_taken_as_resolved": "0.95 eV"}, "conduction offset": {"bar": "missed, with a mean error in a change of 0.70 eV, against a bar of 0.35 and 1.42 for predicting no change", "least_change_taken_as_resolved": "0.95 eV"}}}, "known_limit": "Where our DFT code holds a lanthanide's 4f shell in the core, it uses pslibrary's PAW files with an added f projector. That projector was set by agreement with VASP, so a repeat in VASP isn't wholly independent.", "warnings": ["The 4f electrons of Pr and Lu are held in the core, as for a trivalent atom, by pslibrary's PAW files with an added f projector that was set by agreement with VASP.", "Only those faces of Lu₂WO₆ that have small cells were tried, so it may have one of lower energy.", "In real KPrO₂, 4f levels can lie inside this gap, which may then be narrower by over 1 eV, with a higher valence edge, and neither code has them.", "Nothing tests how far the two crystals would react in time, or whether this interface could be grown. Other faces, endings or oxygen contents can give very different values."], "substrate": {"formula": "Lu2WO6", "space_group": "P2/c", "lattice_lengths_A": [7.454, 5.209, 11.105], "face": "(001)", "cells_in_the_ending": 1, "outer_planes_before_relaxing": "LuO₂, WO₂ at 0.6 Å, Lu₂O₂ at 2.0 Å, O₂ at 2.4 Å", "on_the_relaxed_bare_face": "each element's outermost atom lies at a depth of 0.0 Å for O, 0.3 Å for Lu and 0.7 Å for W", "hse06_gap_eV": 4.74, "r2scan_rvv10_gap_without_spin_orbit_coupling_eV": 3.73, "spin_orbit_coupling_included": true, "bare_ionisation_energy_eV": 7.8, "bare_electron_affinity_eV": 3.06}, "film": {"formula": "KPrO2", "space_group": "R-3m", "lattice_lengths_A": [3.647, 3.647, 18.618], "face": "(10-14)", "cells_in_the_ending": 1, "outer_planes_before_relaxing": "KPrO, O at 0.4 Å, KPrO at 2.7 Å, O at 3.0 Å", "on_the_relaxed_bare_face": "each element's outermost atom lies at a depth of 0.0 Å for K, 0.1 Å for O and 0.3 Å for Pr", "note": "The lattice lengths are the unstrained crystal's, and the bare levels the strained film's.", "hse06_gap_eV": 5.02, "r2scan_rvv10_gap_without_spin_orbit_coupling_eV": 4.01, "spin_orbit_coupling_included": true, "bare_ionisation_energy_eV": 4.7, "bare_electron_affinity_eV": -0.33}, "fit": "3 cells of KPrO₂(10-14) on 2 of Lu₂WO₆(001), with [20-2-1] along [100], in 77.7 Å² and 228 atoms; the film is strained by −0.6% and −4.8% in the plane and +2.3% along its normal", "values": {"valence_offset_eV": 0.67, "conduction_offset_eV": 0.95, "work_of_separation_J_per_m2": 1.68, "shortest_distance_across_A": 1.88, "interface_dipole_eV": -2.43, "alignment": "staggered (type II), with the lower conduction edge in Lu₂WO₆ and the higher valence edge in KPrO₂"}, "standard_errors": {"work_of_separation_J_per_m2": 0.04, "valence_offset_eV": 0.43, "conduction_offset_eV": 0.43, "interface_dipole_eV": 0.28, "shortest_distance_across_A": 0.1}, "definitions": {"valence_offset_eV": "The film's valence edge less the substrate's.", "conduction_offset_eV": "The film's conduction edge less the substrate's.", "work_of_separation_J_per_m2": "The energy to part the interface into two relaxed slabs, with the film still strained.", "shortest_distance_across_A": "The shortest distance between an atom of the substrate and one of the film.", "interface_dipole_eV": "How far joining raises the film's levels against the substrate's, from where a common vacuum level puts them.", "standard_errors": "Rough allowances for tied endings, a field in a slab, charge in r²SCAN's bands or a semimetal's gap on the k-mesh. They aren't statistical, and leave out the method's own error."}, "search": ["the learned potential PET-MAD, with D3's dispersion, relaxed 32 placings of 2 pairs of endings, and has a work of separation of 1.69 J/m² for this one", "Lu₂WO₆ ends, before relaxing and in one cell of its face, in LuO₂, WO₂ at 0.6 Å, Lu₂O₂ at 2.0 Å, O₂ at 2.4 Å", "KPrO₂ ends, before relaxing and in one cell of its face, in KPrO, O at 0.4 Å, KPrO at 2.7 Å, O at 3.0 Å", "the potential has no spin, and was given La in place of Pr"], "other_endings": ["in the same DFT with Lu₂WO₆ ending in O, LuO at 1.3 Å, WO₂ at 1.7 Å, Lu₂O₂ at 3.1 Å (the cut goes through a plane of LuO₂, and leaves it partly filled, with O), which ranks 0.01 J/m² behind: valence offset +1.52 eV, conduction offset +1.80 eV, dipole −1.87 eV and work of separation 1.60 J/m², with a bare ionisation energy of 8.09 eV for Lu₂WO₆ and O–Lu nearest across (its joined cell's furthest atom, of Pr, moved 1.16 Å)", "another pair of endings ties with the first, in this ranking or in the potential's alone, so its values could have come first"], "bonding": "shortest distance across 1.88 Å (O–W, the film's atom first); contacts within 1.17 times their covalent radii and 0.7 Å of both atoms' shortest: O–W 1.3 per nm² at 1.88 Å, O–Lu 2.6 per nm² at 2.24–2.25 Å, Pr–O 6.4 per nm² at 2.28–2.81 Å, K–O 5.2 per nm² at 2.50–2.79 Å", "structure": {"cell_A": [[0.0, 7.454, 0.0], [-10.417, 0.0, 0.0], [0.0, 0.0, 53.76]], "symbols": "O O Lu O W O O O Lu Lu O O W O O Lu O O O O Lu O W O O O Lu Lu O O W O O Lu O O O O Lu O W O O O Lu Lu O O W O O Lu O O O O Lu O W O O O Lu Lu O O W O O Lu O O O O Lu O W O O O Lu Lu O O W O O Lu O O O O Lu O W O O O Lu Lu O O W O O Lu O O O O Lu O W O O O Lu Lu O O W O O Lu O O O O Lu O W O O O Lu Lu O O W O O Lu O O O K Pr O O K Pr O O K Pr O O K Pr O O K Pr O O K Pr O O K Pr O O K Pr O O K Pr O O K Pr O O K Pr O O K Pr O O K Pr O O K Pr O O K Pr O O K Pr O O K Pr O O K Pr O O K Pr O O K Pr O O K Pr O", "substrate_atoms": 144, "positions_from_the_learned_potential_A": [[-1.51, 3.15, 7.64], [-0.17, 6.75, 7.53], [-3.35, 3.94, 7.77], [-2.87, 6.14, 7.8], [-3.96, 0.18, 8.17], [-4.04, 1.78, 7.39], [-4.93, 4.49, 9.3], [-2.47, 0.7, 9.41], [-1.01, 2.48, 9.52], [-1.29, 6.09, 9.43], [-2.5, 4.09, 9.83], [-4.99, 0.38, 9.76], [-3.96, 4.48, 11.07], [-4.46, 2.71, 11.04], [-2.81, 6.12, 11.13], [-3.53, 0.71, 11.43], [-0.18, 5.59, 11.47], [-1.83, 2.05, 11.74], [-3.39, 4.29, 12.84], [-5.04, 0.74, 13.02], [-1.64, 5.61, 13.12], [-2.41, 0.18, 13.39], [-1.28, 1.84, 13.49], [-0.73, 3.6, 13.49], [-0.19, 5.97, 14.7], [-2.7, 2.25, 14.75], [-4.25, 3.88, 14.96], [-3.97, 0.15, 14.96], [-2.7, 5.51, 15.18], [-0.19, 1.79, 15.22], [-1.28, 5.92, 16.43], [-0.73, 4.16, 16.43], [-2.41, 0.12, 16.53], [-1.64, 2.15, 16.8], [-5.04, 7.02, 16.9], [-3.39, 3.47, 17.09], [-1.82, 5.72, 18.2], [-0.17, 2.17, 18.39], [-3.57, 7.04, 18.49], [-2.8, 1.61, 18.76], [-3.93, 3.27, 18.86], [-4.48, 5.03, 18.86], [-5.02, 7.4, 20.07], [-2.5, 3.68, 20.11], [-0.96, 5.31, 20.33], [-1.24, 1.58, 20.33], [-2.5, 6.94, 20.54], [-5.02, 3.22, 20.59], [-3.93, 7.35, 21.8], [-4.48, 5.59, 21.8], [-2.8, 1.55, 21.9], [-3.57, 3.58, 22.17], [-0.17, 0.99, 22.27], [-1.82, 4.9, 22.45], [-3.34, 7.15, 23.56], [-5.07, 3.63, 23.81], [-1.6, 1.03, 23.9], [-2.39, 3.03, 24.12], [-1.23, 4.72, 24.19], [-0.68, 6.44, 24.26], [-0.22, 1.35, 25.57], [-2.71, 5.09, 25.38], [-4.19, 6.72, 25.6], [-3.9, 3.11, 25.71], [-2.74, 0.99, 25.96], [-0.22, 4.67, 26.04], [-1.39, 1.44, 27.3], [-0.74, 7.05, 27.38], [-2.42, 3.07, 27.34], [-1.83, 5.12, 27.5], [-5.11, 2.64, 27.61], [-3.62, 6.19, 27.59], [-6.72, 3.15, 7.64], [-5.38, 6.75, 7.53], [-8.56, 3.94, 7.77], [-8.08, 6.14, 7.8], [-9.17, 0.18, 8.17], [-9.25, 1.78, 7.39], [-10.14, 4.49, 9.3], [-7.68, 0.7, 9.41], [-6.22, 2.48, 9.52], [-6.5, 6.09, 9.43], [-7.71, 4.09, 9.83], [-10.2, 0.38, 9.76], [-9.17, 4.48, 11.07], [-9.67, 2.71, 11.04], [-8.02, 6.12, 11.13], [-8.74, 0.71, 11.43], [-5.39, 5.59, 11.47], [-7.04, 2.05, 11.74], [-8.59, 4.29, 12.84], [-10.25, 0.74, 13.02], [-6.85, 5.61, 13.12], [-7.62, 0.18, 13.39], [-6.49, 1.84, 13.49], [-5.94, 3.6, 13.49], [-5.39, 5.97, 14.7], [-7.91, 2.25, 14.75], [-9.46, 3.88, 14.96], [-9.17, 0.15, 14.96], [-7.91, 5.51, 15.18], [-5.39, 1.79, 15.22], [-6.49, 5.92, 16.43], [-5.94, 4.16, 16.43], [-7.62, 0.12, 16.53], [-6.85, 2.15, 16.8], [-10.25, 7.02, 16.9], [-8.59, 3.47, 17.09], [-7.03, 5.72, 18.2], [-5.37, 2.17, 18.39], [-8.78, 7.04, 18.49], [-8.01, 1.61, 18.76], [-9.14, 3.27, 18.86], [-9.69, 5.03, 18.86], [-10.23, 7.4, 20.07], [-7.71, 3.68, 20.11], [-6.17, 5.31, 20.33], [-6.45, 1.58, 20.33], [-7.71, 6.94, 20.54], [-10.23, 3.22, 20.59], [-9.14, 7.35, 21.8], [-9.69, 5.59, 21.8], [-8.01, 1.55, 21.9], [-8.78, 3.58, 22.17], [-5.37, 0.99, 22.27], [-7.03, 4.9, 22.45], [-8.6, 7.14, 23.55], [-10.24, 3.58, 23.82], [-6.92, 1.02, 23.8], [-7.63, 3.06, 24.18], [-6.52, 4.73, 24.23], [-5.98, 6.5, 24.22], [-5.39, 1.38, 25.44], [-7.91, 5.1, 25.53], [-9.45, 6.71, 25.94], [-9.22, 3.02, 25.83], [-7.91, 1.01, 25.89], [-5.41, 4.78, 25.97], [-6.43, 1.56, 27.0], [-6.11, 7.44, 27.78], [-7.61, 2.97, 27.52], [-6.78, 5.08, 27.63], [-10.35, 2.4, 27.75], [-8.54, 6.26, 27.95], [-8.95, 2.04, 46.22], [-0.26, 7.39, 46.37], [-0.27, 3.56, 46.15], [-8.95, 5.25, 45.93], [-0.27, 3.8, 43.78], [-8.95, 1.7, 43.48], [-8.95, 5.46, 43.54], [-0.27, 7.07, 43.24], [-8.95, 5.59, 41.02], [-0.27, 3.5, 40.79], [-0.27, 7.22, 40.79], [-8.95, 1.4, 40.57], [-0.27, 7.36, 38.35], [-8.95, 5.26, 38.12], [-8.95, 1.53, 38.12], [-0.27, 3.16, 37.9], [-8.95, 1.66, 35.67], [-0.27, 7.02, 35.45], [-0.27, 3.3, 35.45], [-8.95, 4.93, 35.22], [-0.3, 3.42, 33.0], [-9.0, 1.33, 32.9], [-8.98, 5.15, 32.81], [-0.37, 6.68, 32.49], [-8.9, 5.24, 30.57], [-7.28, 3.08, 30.27], [-7.23, 7.13, 30.2], [-9.03, 1.04, 30.39], [-2.01, 2.04, 46.22], [-3.73, 7.39, 46.37], [-3.74, 3.56, 46.15], [-2.01, 5.25, 45.93], [-3.74, 3.8, 43.78], [-2.0, 1.7, 43.48], [-2.01, 5.46, 43.54], [-3.74, 7.07, 43.24], [-2.0, 5.59, 41.02], [-3.74, 3.5, 40.79], [-3.74, 7.22, 40.79], [-2.0, 1.4, 40.57], [-3.74, 7.36, 38.35], [-2.0, 5.26, 38.12], [-2.0, 1.53, 38.12], [-3.74, 3.16, 37.9], [-2.0, 1.66, 35.67], [-3.74, 7.02, 35.45], [-3.74, 3.3, 35.45], [-2.0, 4.93, 35.22], [-3.74, 3.44, 32.98], [-2.02, 1.3, 32.63], [-1.98, 5.04, 32.56], [-3.74, 6.55, 32.23], [-1.87, 5.24, 29.77], [-0.1, 3.12, 30.13], [-10.38, 6.79, 29.73], [-1.96, 1.07, 29.06], [-5.48, 2.04, 46.22], [-7.21, 7.39, 46.37], [-7.22, 3.56, 46.15], [-5.48, 5.25, 45.93], [-7.21, 3.8, 43.78], [-5.47, 1.7, 43.48], [-5.48, 5.46, 43.54], [-7.21, 7.07, 43.24], [-5.48, 5.59, 41.02], [-7.21, 3.5, 40.79], [-7.21, 7.22, 40.79], [-5.48, 1.4, 40.57], [-7.21, 7.36, 38.35], [-5.48, 5.26, 38.12], [-5.48, 1.53, 38.12], [-7.21, 3.16, 37.9], [-5.48, 1.66, 35.67], [-7.21, 7.02, 35.45], [-7.21, 3.3, 35.45], [-5.48, 4.93, 35.22], [-7.18, 3.45, 33.04], [-5.39, 1.3, 32.86], [-5.48, 5.03, 32.73], [-7.13, 6.7, 32.64], [-5.79, 5.24, 29.66], [-3.83, 3.14, 29.7], [-3.88, 6.91, 29.7], [-5.38, 1.04, 30.36]], "relaxed_positions_A": [[-1.51, 3.15, 7.64], [-0.17, 6.75, 7.53], [-3.35, 3.94, 7.77], [-2.87, 6.14, 7.8], [-3.96, 0.18, 8.17], [-4.04, 1.78, 7.39], [-4.93, 4.49, 9.3], [-2.47, 0.7, 9.41], [-1.01, 2.48, 9.52], [-1.29, 6.09, 9.43], [-2.5, 4.09, 9.83], [-4.99, 0.38, 9.76], [-3.96, 4.48, 11.07], [-4.46, 2.71, 11.04], [-2.81, 6.12, 11.13], [-3.53, 0.71, 11.43], [-0.18, 5.59, 11.47], [-1.83, 2.05, 11.74], [-3.39, 4.29, 12.84], [-5.04, 0.74, 13.02], [-1.64, 5.61, 13.12], [-2.41, 0.18, 13.39], [-1.28, 1.84, 13.49], [-0.73, 3.6, 13.49], [-0.19, 5.97, 14.7], [-2.7, 2.25, 14.75], [-4.25, 3.88, 14.96], [-3.97, 0.15, 14.96], [-2.7, 5.51, 15.18], [-0.19, 1.79, 15.22], [-1.28, 5.92, 16.43], [-0.73, 4.16, 16.43], [-2.41, 0.12, 16.53], [-1.64, 2.15, 16.8], [-5.04, 7.02, 16.9], [-3.39, 3.47, 17.09], [-1.82, 5.72, 18.2], [-0.17, 2.17, 18.39], [-3.57, 7.04, 18.49], [-2.8, 1.61, 18.76], [-3.93, 3.27, 18.86], [-4.48, 5.03, 18.86], [-5.02, 7.4, 20.07], [-2.5, 3.68, 20.11], [-0.96, 5.31, 20.33], [-1.24, 1.58, 20.33], [-2.5, 6.94, 20.54], [-5.02, 3.22, 20.59], [-3.93, 7.35, 21.8], [-4.48, 5.59, 21.8], [-2.8, 1.55, 21.9], [-3.57, 3.58, 22.17], [-0.17, 0.99, 22.27], [-1.82, 4.9, 22.45], [-3.35, 7.14, 23.55], [-5.04, 3.65, 23.79], [-1.61, 1.01, 23.89], [-2.39, 3.02, 24.1], [-1.23, 4.7, 24.2], [-0.7, 6.44, 24.26], [-0.23, 1.35, 25.52], [-2.74, 5.08, 25.36], [-4.19, 6.7, 25.58], [-3.9, 3.09, 25.68], [-2.75, 0.97, 25.91], [-0.24, 4.64, 26.01], [-1.39, 1.43, 27.26], [-0.75, 7.02, 27.32], [-2.39, 3.07, 27.27], [-1.86, 5.14, 27.47], [-5.06, 2.56, 27.56], [-3.63, 6.17, 27.53], [-6.72, 3.15, 7.64], [-5.38, 6.75, 7.53], [-8.56, 3.94, 7.77], [-8.08, 6.14, 7.8], [-9.17, 0.18, 8.17], [-9.25, 1.78, 7.39], [-10.14, 4.49, 9.3], [-7.68, 0.7, 9.41], [-6.22, 2.48, 9.52], [-6.5, 6.09, 9.43], [-7.71, 4.09, 9.83], [-10.2, 0.38, 9.76], [-9.17, 4.48, 11.07], [-9.67, 2.71, 11.04], [-8.02, 6.12, 11.13], [-8.74, 0.71, 11.43], [-5.39, 5.59, 11.47], [-7.04, 2.05, 11.74], [-8.59, 4.29, 12.84], [-10.25, 0.74, 13.02], [-6.85, 5.61, 13.12], [-7.62, 0.18, 13.39], [-6.49, 1.84, 13.49], [-5.94, 3.6, 13.49], [-5.39, 5.97, 14.7], [-7.91, 2.25, 14.75], [-9.46, 3.88, 14.96], [-9.17, 0.15, 14.96], [-7.91, 5.51, 15.18], [-5.39, 1.79, 15.22], [-6.49, 5.92, 16.43], [-5.94, 4.16, 16.43], [-7.62, 0.12, 16.53], [-6.85, 2.15, 16.8], [-10.25, 7.02, 16.9], [-8.59, 3.47, 17.09], [-7.03, 5.72, 18.2], [-5.37, 2.17, 18.39], [-8.78, 7.04, 18.49], [-8.01, 1.61, 18.76], [-9.14, 3.27, 18.86], [-9.69, 5.03, 18.86], [-10.23, 7.4, 20.07], [-7.71, 3.68, 20.11], [-6.17, 5.31, 20.33], [-6.45, 1.58, 20.33], [-7.71, 6.94, 20.54], [-10.23, 3.22, 20.59], [-9.14, 7.35, 21.8], [-9.69, 5.59, 21.8], [-8.01, 1.55, 21.9], [-8.78, 3.58, 22.17], [-5.37, 0.99, 22.27], [-7.03, 4.9, 22.45], [-8.61, 7.13, 23.55], [-10.22, 3.57, 23.8], [-6.92, 1.01, 23.79], [-7.62, 3.05, 24.16], [-6.52, 4.72, 24.24], [-6.0, 6.5, 24.23], [-5.41, 1.38, 25.38], [-7.93, 5.09, 25.51], [-9.46, 6.72, 25.91], [-9.22, 3.01, 25.8], [-7.92, 0.99, 25.84], [-5.43, 4.75, 25.95], [-6.43, 1.55, 26.94], [-6.16, 7.43, 27.74], [-7.57, 3.0, 27.43], [-6.81, 5.12, 27.6], [-10.33, 2.37, 27.7], [-8.57, 6.27, 27.88], [-8.93, 2.08, 46.1], [-0.24, 7.44, 46.25], [-0.25, 3.61, 46.03], [-8.93, 5.3, 45.81], [-0.25, 3.85, 43.66], [-8.93, 1.74, 43.36], [-8.93, 5.51, 43.42], [-0.25, 7.12, 43.12], [-8.93, 5.64, 40.9], [-0.25, 3.54, 40.67], [-0.25, 7.27, 40.67], [-8.93, 1.45, 40.45], [-0.25, 7.4, 38.23], [-8.93, 5.31, 38.0], [-8.93, 1.58, 38.0], [-0.25, 3.21, 37.78], [-8.93, 1.71, 35.55], [-0.25, 7.07, 35.33], [-0.25, 3.34, 35.33], [-8.93, 4.97, 35.1], [-0.27, 3.44, 32.89], [-8.99, 1.34, 32.82], [-8.96, 5.15, 32.71], [-0.33, 6.69, 32.36], [-8.85, 5.18, 30.44], [-7.27, 3.07, 30.18], [-7.2, 7.12, 30.19], [-9.02, 1.02, 30.3], [-1.99, 2.08, 46.1], [-3.71, 7.44, 46.25], [-3.72, 3.61, 46.03], [-1.98, 5.3, 45.81], [-3.72, 3.85, 43.66], [-1.98, 1.74, 43.36], [-1.99, 5.51, 43.42], [-3.72, 7.12, 43.12], [-1.98, 5.64, 40.9], [-3.72, 3.54, 40.67], [-3.72, 7.27, 40.67], [-1.98, 1.45, 40.45], [-3.72, 7.4, 38.23], [-1.98, 5.31, 38.0], [-1.98, 1.58, 38.0], [-3.72, 3.21, 37.78], [-1.98, 1.71, 35.55], [-3.72, 7.07, 35.33], [-3.72, 3.34, 35.33], [-1.98, 4.97, 35.1], [-3.71, 3.45, 32.88], [-2.0, 1.31, 32.57], [-1.96, 5.06, 32.5], [-3.72, 6.56, 32.14], [-1.87, 5.24, 29.71], [-0.1, 3.09, 30.09], [-10.33, 6.75, 29.65], [-1.96, 1.04, 29.0], [-5.46, 2.08, 46.1], [-7.19, 7.44, 46.25], [-7.2, 3.61, 46.03], [-5.46, 5.3, 45.81], [-7.19, 3.85, 43.66], [-5.45, 1.74, 43.36], [-5.46, 5.51, 43.42], [-7.19, 7.12, 43.12], [-5.46, 5.64, 40.9], [-7.19, 3.54, 40.67], [-7.19, 7.27, 40.67], [-5.46, 1.45, 40.45], [-7.19, 7.4, 38.23], [-5.46, 5.31, 38.0], [-5.46, 1.58, 38.0], [-7.19, 3.21, 37.78], [-5.46, 1.71, 35.55], [-7.19, 7.07, 35.33], [-7.19, 3.34, 35.33], [-5.46, 4.97, 35.1], [-7.18, 3.47, 32.92], [-5.37, 1.31, 32.78], [-5.46, 5.05, 32.7], [-7.13, 6.71, 32.55], [-5.77, 5.26, 29.58], [-3.83, 3.14, 29.66], [-3.87, 6.88, 29.68], [-5.37, 1.05, 30.28]], "largest_force_eV_per_A": 0.02}, "run_times": ["structure search with the learned potential PET-MAD and D3 (228 atoms): 724 s on 16 vCPUs (AMD EPYC).", "r²SCAN+rVV10 potentials and edges of a bulk crystal in our DFT code (36 atoms): 31 s on 16 vCPUs (AMD EPYC).", "HSE06 band edges of a bulk crystal in our DFT code (36 atoms): 98 s on 60 vCPUs (AMD EPYC).", "r²SCAN+rVV10 potentials and edges of a bulk crystal in our DFT code (4 atoms): 7 s on 16 vCPUs (AMD EPYC).", "HSE06 band edges of a bulk crystal in our DFT code (4 atoms): 38 s on 16 vCPUs (AMD EPYC).", "r²SCAN+rVV10 relaxation of a slab in our DFT code, 7 runs (144 to 228 atoms): 859 to 5,670 s each on 16 vCPUs (Intel Xeon).", "r²SCAN+rVV10 single point of a slab in our DFT code, 4 runs (144 to 228 atoms): 452 to 3,051 s each on 16 vCPUs (Intel Xeon).", "r²SCAN+rVV10 relaxation of a slab in our DFT code (84 atoms): 46 s on 16 vCPUs (AMD EPYC).", "r²SCAN+rVV10 single point of a slab in our DFT code (84 atoms): 30 s on 16 vCPUs (Intel Xeon)."]}